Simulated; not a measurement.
{"property": "how strain changes a point defect's energies", "host": "zinc-blende InP", "formula": "InP", "defect": "Ir on a site of In", "symbol": "Ir_In", "method": "Plane-wave PAW DFT, in a supercell of 256 sites with one k-point away from Γ, Gaussian smearing of 0.01 eV and no symmetry, at 0 K and without vibrations, dispersion or spin–orbit coupling. Each charge starts from its own lowest site, structure and spin, which a search of many sites, rebonded shapes and random moves had found in r²SCAN and HSE06, without strain. Other low shapes or spins were tried again here, and any that came lower was taken. HSE06 relaxed the atoms to 0.005 eV/Å without strain, and to 0.01 at each strain of the series. DD-r²SCAN and r²SCAN each moved the atoms again, without strain. Each method has its own lattice and elastic constants, and its cutoff's middle is 390 eV in HSE06, 570 eV in DD-r²SCAN and 570 eV in r²SCAN. DD-r²SCAN is a dielectric-dependent global hybrid on r²SCAN, whose 10.3% of exact exchange is the inverse of r²SCAN's optical permittivity. Each relaxed cell was searched for lower electronic states, with an open shell's net spin held. A strained one starts from the unstrained structure and magnetic order, so another form may come lower under strain. Dipoles come from the stress less the perfect supercell's, averaged over the defect's own symmetry. Charged formation energies have Kumagai and Oba's correction, with r²SCAN's static permittivity and its slope in the strain. Their dipoles take the band edge's own slope, in place of the program's estimated offset.", "known_error": "Against measurements, and as a share of their mean size, HSE06 missed the volumes of 12 dopants in Si, Ge, GaAs and diamond by 20% on average, the pressure shifts of 16 levels in Si, Ge, GaAs and InP by 19%, and the traceless dipoles of 6 defects in Si and diamond by 26%, with every clear sign right. Most of those levels' shifts are largely the band's own. No other host was checked, and so no oxide or nitride.", "definitions": "Strain and stress are positive in tension. The conventional cell's a lies along x and its b in the plane of x and y, and tensors are listed as xx, yy, zz, yz, xz and xy. The elastic dipole is minus the formation energy's slope in the strain, with the atoms' chemical potentials fixed. The relaxation volume is that energy's slope in the pressure, where 1 Å³ is 6.24 meV/GPa. It's the crystal's change of volume at a fixed number of sites. An atom's listed neighbours are only its nearest, and may leave out bonds that are over about a tenth longer. A charged defect's values depend on where its electrons go, and have the Fermi level tied to the valence band's top unless they name the conduction band. Where a strain splits either edge, dipoles and slopes take its mean, while the series takes the highest valence state and the lowest conduction one. Under biaxial strain the crystal is a film on the named plane with a free face, and under uniaxial stress a bar along the named direction with free sides, both by linear elasticity. Slopes are for the printed orientation under each equivalent plane or direction. The series takes at each sign the one that lowers the energy most, as if the defect could turn. Each charge is oriented and turned by itself, so the difference of two charges' printed slopes needn't be a level's.", "notes": ["At the charge 0: Another spin lay close in the search, so the spin is uncertain.", "At the charge -1: Another spin lay close in the search, so the spin is uncertain.", "By the search it can also take the charge +2, at which it wasn't strained."], "host_crystal": {"space_group": "F-43m", "a_b_c_Å": {"HSE06": [5.902, 5.902, 5.902], "DD-r²SCAN": [5.892, 5.892, 5.892], "r²SCAN": [5.907, 5.907, 5.907]}, "volume_per_atom_Å3": {"HSE06": 25.7, "DD-r²SCAN": 25.57, "r²SCAN": 25.76}, "bulk_modulus_GPa": {"HSE06": 69, "DD-r²SCAN": 71, "r²SCAN": 68}, "elastic_constants_in_HSE06_GPa": {"C11": 100, "C12": 54, "C44": 47}, "band_gap_eV": {"HSE06": 1.36, "DD-r²SCAN": 1.53, "r²SCAN": 1.03}, "gap_under_pressure_meV_per_GPa": {"HSE06": 88.5, "DD-r²SCAN": 87.6, "r²SCAN": 85.4}, "dipole_to_add_per_unit_charge_for_the_conduction_band_in_HSE06_eV": [6.1, 6.1, 6.1, 0.0, 0.0, 0.0]}, "states": [{"charge": 1, "net_spin_μB": 1, "structure_in_HSE06": {"point_group_within_0.04_Å": "mm2", "in_words": "One Ir has 4 P at 2.29 to 2.30 Å, and lies on a site of In, which in the perfect crystal has 4 neighbours at a mean 2.56 Å. The host's other largest moves are P by 0.32 Å and P by 0.32 Å. The largest moments, in μB, are 0.37 on Ir, 0.10 on P and 0.10 on P.", "nearest_atoms_Å": ["Ir 0.00 0.00 0.00", "P 1.29 -1.29 1.37", "P -1.29 1.29 1.37", "P -1.39 -1.39 -1.20", "P 1.39 1.39 -1.20"]}, "Bader_charges_and_volumes_in_HSE06": "Ir -0.17 e and 24.1 Å³; the perfect host's In +0.99 e and 21.4 Å³; the perfect host's P -0.99 e and 30.0 Å³", "elastic_dipole_eV": {"HSE06": [-5.7, -5.7, -8.2, 0.0, 0.0, 2.8], "DD-r²SCAN": [-5.8, -5.8, -8.3, 0.0, 0.0, 2.8], "r²SCAN": [-5.6, -5.6, -7.9, 0.0, 0.0, 2.7]}, "relaxation_volume_Å3": {"HSE06": -15.1, "DD-r²SCAN": -14.9, "r²SCAN": -14.9}, "relaxation_volume_with_the_Fermi_level_at_the_conduction_band_Å3": {"HSE06": -0.9, "DD-r²SCAN": -0.8, "r²SCAN": -1.2}, "slopes_of_the_formation_energy": {"meV_per_%_of_biaxial_strain": {"(0 0 1)": {"HSE06": 26, "DD-r²SCAN": 25, "r²SCAN": 25}, "(0 1 0), (1 0 0)": {"HSE06": 78, "DD-r²SCAN": 77, "r²SCAN": 74}}, "meV_per_%_of_strain_under_uniaxial_stress": {"[1 1 0]": {"HSE06": -15, "DD-r²SCAN": -16, "r²SCAN": -15}, "[1 -1 0]": {"HSE06": 41, "DD-r²SCAN": 41, "r²SCAN": 40}, "[1 0 -1], [0 1 1], [0 1 -1], [1 0 1]": {"HSE06": 39, "DD-r²SCAN": 38, "r²SCAN": 37}}}}, {"charge": 0, "net_spin_μB": 2, "structure_in_HSE06": {"point_group_within_0.04_Å": "-42m", "in_words": "One Ir has 4 P at 2.31 to 2.32 Å, and lies on a site of In, which in the perfect crystal has 4 neighbours at a mean 2.56 Å. The largest moments, in μB, are 0.86 on Ir, 0.12 on P, 0.12 on P and 0.12 on P.", "nearest_atoms_Å": ["Ir 0.00 0.00 0.00", "P -1.37 -1.26 -1.37", "P 1.38 1.26 -1.37", "P 1.37 -1.26 1.37", "P -1.37 1.26 1.38"]}, "Bader_charges_and_volumes_in_HSE06": "Ir -0.14 e and 24.4 Å³", "elastic_dipole_eV": {"HSE06": [-5.4, -10.4, -5.4, 0.0, 0.0, 0.0], "DD-r²SCAN": [-5.5, -10.5, -5.5, 0.0, 0.0, 0.0], "r²SCAN": [-5.3, -10.0, -5.3, 0.0, 0.0, 0.0]}, "relaxation_volume_Å3": {"HSE06": -16.4, "DD-r²SCAN": -16.2, "r²SCAN": -16.2}, "slopes_of_the_formation_energy": {"meV_per_%_of_biaxial_strain": {"(0 0 1), (1 0 0)": {"HSE06": 100, "DD-r²SCAN": 100, "r²SCAN": 95}, "(0 1 0)": {"HSE06": -3, "DD-r²SCAN": -5, "r²SCAN": -3}}, "meV_per_%_of_strain_under_uniaxial_stress": {"[1 1 0], [1 -1 0], [0 1 1], [0 1 -1]": {"HSE06": 50, "DD-r²SCAN": 50, "r²SCAN": 47}, "[1 0 -1], [1 0 1]": {"HSE06": -1, "DD-r²SCAN": -2, "r²SCAN": -1}}}}, {"charge": -1, "net_spin_μB": 3, "structure_in_HSE06": {"point_group_within_0.04_Å": "-43m", "in_words": "One Ir has 4 P at 2.33 Å, and lies on a site of In, which in the perfect crystal has 4 neighbours at a mean 2.56 Å. The largest moments, in μB, are 1.37 on Ir, 0.16 on P, 0.16 on P and 0.16 on P.", "nearest_atoms_Å": ["Ir 0.00 0.00 0.00", "P -1.35 -1.35 -1.35", "P 1.35 1.35 -1.35", "P 1.35 -1.35 1.35", "P -1.35 1.35 1.35"]}, "Bader_charges_and_volumes_in_HSE06": "Ir -0.13 e and 24.9 Å³", "elastic_dipole_eV": {"HSE06": [-6.6, -6.6, -6.6, 0.0, 0.0, 0.0], "DD-r²SCAN": [-6.7, -6.7, -6.7, 0.0, 0.0, 0.0], "r²SCAN": [-6.5, -6.5, -6.5, 0.0, 0.0, 0.0]}, "relaxation_volume_Å3": {"HSE06": -15.2, "DD-r²SCAN": -15.0, "r²SCAN": -15.2}, "relaxation_volume_with_the_Fermi_level_at_the_conduction_band_Å3": {"HSE06": -29.3, "DD-r²SCAN": -29.1, "r²SCAN": -28.8}, "slopes_of_the_formation_energy": {"meV_per_%_of_biaxial_strain": {"(0 0 1), (0 1 0), (1 0 0)": {"HSE06": 61, "DD-r²SCAN": 61, "r²SCAN": 59}}, "meV_per_%_of_strain_under_uniaxial_stress": {"[1 1 0], [1 -1 0], [1 0 -1], [0 1 1], [0 1 -1], [1 0 1]": {"HSE06": 30, "DD-r²SCAN": 30, "r²SCAN": 29}}}}], "levels": [{"transition": "(+1/0)", "above_the_valence_band_eV": {"HSE06": 0.67, "DD-r²SCAN": 0.72, "r²SCAN": 0.54}, "growth_of_its_distance_from_the_valence_band_meV_per_GPa": {"HSE06": -8, "DD-r²SCAN": -8, "r²SCAN": -8}, "growth_of_its_distance_from_the_conduction_band_meV_per_GPa": {"HSE06": 97, "DD-r²SCAN": 96, "r²SCAN": 93}}, {"transition": "(0/-1)", "above_the_valence_band_eV": {"HSE06": 1.03, "DD-r²SCAN": 1.05, "r²SCAN": 0.85}, "growth_of_its_distance_from_the_valence_band_meV_per_GPa": {"HSE06": 8, "DD-r²SCAN": 7, "r²SCAN": 6}, "growth_of_its_distance_from_the_conduction_band_meV_per_GPa": {"HSE06": 81, "DD-r²SCAN": 81, "r²SCAN": 79}}], "agreement_of_the_methods": "Each of the defect's volumes and slopes has 3 methods. Of the 18 that aren't close to zero, they agree on every sign, and their range is a median 4% of the largest size. They agree on the order of the charges' volumes.", "series_in_HSE06": {"hydrostatic_pressure": {"volume_change_%": [-1.5, 0.0, 1.5], "pressure_GPa": [1.08, 0.0, -1.0], "band_gap_eV": [1.456, 1.364, 1.272], "charge_+1": {"change_in_formation_energy_meV": [-100, 0, 96], "the_same_at_the_conduction_band_meV": [-8, 0, 3], "mean_distance_from_Ir_to_its_4_nearest_P_Å": [2.288, 2.294, 2.301]}, "charge_0": {"change_in_formation_energy_meV": [-108, 0, 104], "mean_distance_from_Ir_to_its_4_nearest_P_Å": [2.308, 2.316, 2.323]}, "charge_-1": {"change_in_formation_energy_meV": [-100, 0, 96], "mean_distance_from_Ir_to_its_4_nearest_P_Å": [2.325, 2.335, 2.345]}, "(+1/0)_above_the_valence_band_eV": [0.666, 0.675, 0.683], "(0/-1)_above_the_valence_band_eV": [1.036, 1.028, 1.02]}, "biaxial_strain_on_(0 0 1)_unless_another_is_named": {"strain_%": [-2.0, -1.0, 0.0, 1.0, 2.0], "stress_GPa": [-2.05, -0.99, 0.0, 0.94, 1.82], "volume_change_per_unit_strain": 0.93, "band_gap_eV": [1.398, 1.384, 1.364, 1.24, 1.119], "rise_of_the_valence_top_beyond_its_mean_slope_meV": [75, 36, 0, 66, 127], "what_spin–orbit_coupling_would_add_to_that_rise_meV": [-3, -2, 0, -21, -28], "charge_+1": {"plane": ["(0 1 0)", "(0 1 0)", null, "(0 0 1)", "(0 0 1)"], "change_in_formation_energy_meV": [-165, -72, 0, 91, 177], "the_same_at_the_conduction_band_meV": [-131, -53, 0, -33, -69], "mean_distance_from_Ir_to_its_4_nearest_P_Å": [2.286, 2.29, 2.294, 2.299, 2.303]}, "charge_0": {"plane": ["(0 0 1)", "(0 0 1)", null, "(0 1 0)", "(0 1 0)"], "change_in_formation_energy_meV": [-209, -102, 0, -2, -2], "mean_distance_from_Ir_to_its_4_nearest_P_Å": [2.306, 2.311, 2.316, 2.32, 2.326]}, "charge_-1": {"change_in_formation_energy_meV": [-201, -98, 0, -6, -9], "mean_distance_from_Ir_to_its_4_nearest_P_Å": [2.324, 2.329, 2.335, 2.34, 2.346]}, "(+1/0)_above_the_valence_band_eV": [0.631, 0.645, 0.675, 0.582, 0.496], "(0/-1)_above_the_valence_band_eV": [1.036, 1.033, 1.028, 1.024, 1.022]}, "uniaxial_stress_along_[1 1 0]_unless_another_is_named": {"strain_%": [-1.0, 0.0, 1.0], "stress_GPa": [-0.97, 0.0, 0.94], "volume_change_per_unit_strain": 0.46, "band_gap_eV": [1.339, 1.364, 1.302], "rise_of_the_valence_top_beyond_its_mean_slope_meV": [51, 0, 32], "what_spin–orbit_coupling_would_add_to_that_rise_meV": [-18, 0, -8], "charge_+1": {"direction": ["[1 -1 0]", null, "[1 1 0]"], "change_in_formation_energy_meV": [9, 0, 17], "the_same_at_the_conduction_band_meV": [-16, 0, -45], "mean_distance_from_Ir_to_its_4_nearest_P_Å": [2.292, 2.294, 2.297]}, "charge_0": {"direction": ["[1 1 0]", null, "[1 0 -1]"], "change_in_formation_energy_meV": [-61, 0, -1], "mean_distance_from_Ir_to_its_4_nearest_P_Å": [2.313, 2.316, 2.318]}, "charge_-1": {"change_in_formation_energy_meV": [-82, 0, -3], "mean_distance_from_Ir_to_its_4_nearest_P_Å": [2.332, 2.335, 2.338]}, "(+1/0)_above_the_valence_band_eV": [0.604, 0.675, 0.657], "(0/-1)_above_the_valence_band_eV": [1.007, 1.028, 1.027]}}, "run_times": ["HSE06 relaxation and search for lower states of the perfect supercell, in the DFT code (256 atoms): 72 s on one H200.", "HSE06 relaxation and search for lower states, in the DFT code, 3 runs (256 atoms): 89 to 154 s each on one H100.", "HSE06 relaxations and searches for lower states under strain of the perfect supercell, in the DFT code, 5 runs (256 atoms): 112 to 225 s each on one H200.", "HSE06 relaxations and searches for lower states under strain of the perfect supercell, in the DFT code (256 atoms): 220 s on one H100.", "HSE06 relaxations and searches for lower states under strain, in the DFT code, 3 runs (256 atoms): 571 to 646 s each on one H100.", "r²SCAN relaxation and search for lower states of the perfect supercell, in the DFT code (256 atoms): 238 s on 32 vCPUs (AMD EPYC).", "r²SCAN relaxation, in the DFT code, 3 runs (256 atoms): 400 to 746 s each on 32 vCPUs (AMD EPYC 9755).", "r²SCAN relaxation, in the DFT code (256 atoms): 445 s on 16 vCPUs (AMD EPYC 9755).", "HSE06 relaxation, in the DFT code, 4 runs (256 atoms): 21 to 72 s each on one H100.", "DD-r²SCAN relaxation and search for lower states of the perfect supercell, in the DFT code (256 atoms): 119 s on one H200.", "DD-r²SCAN relaxation and search for lower states, in the DFT code, 3 runs (256 atoms): 147 to 193 s each on one H100.", "r²SCAN relaxation and search for lower states, in the DFT code, 3 runs (256 atoms): 696 to 991 s each on 32 vCPUs (AMD EPYC 9755, Intel Xeon 6975P-C)."]}